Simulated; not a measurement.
{"series": "Adsorption of the methylaluminium chlorides on bare β-Ga₂O₃(010), beyond DFT", "what_changes": "the number of Cl", "about": "These values are gathered from the members' own records, and the series may have further members that aren't given here. A pair of members is compared in the methods that have both. The methods disagree on it if two put it in opposite orders, each by more than any stated margin, and it's otherwise too close to tell if one is within that margin. Signs are counted likewise. A percentage is null where the mean size is within the margin. Agreement between methods doesn't show that they're right.", "quantities": [{"quantity": "adsorption energy, in eV", "methods_and_checks": ["Plane-wave PAW DFT, with one adsorbate in a periodic slab's cell. A learned potential proposed the poses, r²SCAN+rVV10 relaxed the best, and the other functionals took its lowest structure, which they relaxed again on metals and left as it was elsewhere, so another form may be lower in them. Each value is for the lowest structure found in which the adsorbate stays whole, counted from the clean slab and the free adsorbate, and is negative for binding. A member that reacted in every start, or in effect in its lowest structure, is missing. Reactions weren't searched for and no barrier was calculated, so a member with no remark on a lower product may be only metastable too. Members can also differ in their cell, as each one's coverage shows, and unlike surfaces in their slab's thickness and in how fully they're ended. The methods beyond DFT are single points on r²SCAN+rVV10's structures. The RPA takes the whole slab and PBEsol's orbitals, and rSE adds renormalised single excitations. A CCSD(T)-corrected value is RPA+rSE's on the slab, or failing that r²SCAN+rVV10's, plus CCSD(T)'s difference from it on a capped cluster."], "members": [{"member": "AlMe3", "note": "0.7 per nm²; Al bonded to the surface's O at 1.76 Å, with 1 Al–C bond much stretched; counted from a metastable form of the clean slab; counted from the monomer, though its vapour can be largely dimers; the search also met a lower product of a reaction, at -4.84 eV in r²SCAN+rVV10; in r²SCAN+rVV10 its class is unchecked against measurements; its own record has a doubt; in RPA+rSE its class is unchecked against measurements", "RPA+rSE": -2.49, "RPA": -2.35, "r²SCAN+rVV10": -2.72, "rev-vdW-DF2": -2.31, "RPBE-D3": -2.09, "HSE06-D3": -2.7, "ωB97M-V": -2.73}, {"member": "AlMe2Cl", "note": "0.7 per nm²; Al bonded to the surface's O at 1.79 Å; counted from a metastable form of the clean slab; counted from the monomer, though its vapour can be largely dimers; the search also met a lower product of a reaction, at -5.13 eV in r²SCAN+rVV10; in r²SCAN+rVV10 its class is unchecked against measurements; in RPA+rSE its class is unchecked against measurements", "RPA+rSE": -2.9, "RPA": -2.74, "r²SCAN+rVV10": -3.15, "rev-vdW-DF2": -2.62, "RPBE-D3": -2.28, "HSE06-D3": -3.18, "ωB97M-V": -3.12}, {"member": "AlCl3", "note": "0.7 per nm²; Al bonded to the surface's O at 1.82 Å; counted from a metastable form of the clean slab; counted from the monomer, though its vapour can be largely dimers; the search also met a lower product of a reaction, at -4.70 eV in r²SCAN+rVV10; in r²SCAN+rVV10 its class is unchecked against measurements; in RPA+rSE its class is unchecked against measurements", "RPA+rSE": -3.52, "RPA": -3.27, "r²SCAN+rVV10": -3.64, "rev-vdW-DF2": -3.2, "RPBE-D3": -2.76, "HSE06-D3": -3.73, "ωB97M-V": -3.7}], "agreement": {"margin": 0.05, "all methods": {"on_each_member's_sign": {"agree": 3, "disagree": 0}, "on_each_pair's_order": {"agree": 3, "disagree": 0}}, "RPA against RPA+rSE": {"on_each_member's_sign": {"agree": 3, "disagree": 0}, "on_each_pair's_order": {"agree": 3, "disagree": 0}, "mean_difference": 0.183, "mean_absolute_difference_as_percent_of_the_mean_size": 6.2, "mean_absolute_difference_in_changes_between_members_as_percent_of_their_mean_size": 10.7}, "r²SCAN+rVV10 against RPA+rSE": {"on_each_member's_sign": {"agree": 3, "disagree": 0}, "on_each_pair's_order": {"agree": 3, "disagree": 0}, "mean_difference": -0.2, "mean_absolute_difference_as_percent_of_the_mean_size": 6.7, "mean_absolute_difference_in_changes_between_members_as_percent_of_their_mean_size": 12.6}, "rev-vdW-DF2 against RPA+rSE": {"on_each_member's_sign": {"agree": 3, "disagree": 0}, "on_each_pair's_order": {"agree": 3, "disagree": 0}, "mean_difference": 0.26, "mean_absolute_difference_as_percent_of_the_mean_size": 8.8, "mean_absolute_difference_in_changes_between_members_as_percent_of_their_mean_size": 13.6}, "RPBE-D3 against RPA+rSE": {"on_each_member's_sign": {"agree": 3, "disagree": 0}, "on_each_pair's_order": {"agree": 3, "disagree": 0}, "mean_difference": 0.593, "mean_absolute_difference_as_percent_of_the_mean_size": 20.0, "mean_absolute_difference_in_changes_between_members_as_percent_of_their_mean_size": 35.0}, "HSE06-D3 against RPA+rSE": {"on_each_member's_sign": {"agree": 3, "disagree": 0}, "on_each_pair's_order": {"agree": 3, "disagree": 0}, "mean_difference": -0.233, "mean_absolute_difference_as_percent_of_the_mean_size": 7.9, "mean_absolute_difference_in_changes_between_members_as_percent_of_their_mean_size": 6.8}, "ωB97M-V against RPA+rSE": {"on_each_member's_sign": {"agree": 3, "disagree": 0}, "on_each_pair's_order": {"agree": 3, "disagree": 0}, "mean_difference": -0.213, "mean_absolute_difference_as_percent_of_the_mean_size": 7.2, "mean_absolute_difference_in_changes_between_members_as_percent_of_their_mean_size": 5.8}}}]}